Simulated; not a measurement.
{"material": "Cmce Ta₃I₇(001) on P-4m2 HgCdTe₂(001) [zincblende (100)]", "family": "junctions of semiconductors and insulators", "design": {"substrate": "HgCdTe2", "film": "Ta3I7", "fit": 1}, "method": "One abrupt interface between two stoichiometric slabs in vacuum, at 0 K, with the film strained to the substrate. Indices are on the axes of each space group's standard setting. Each crystal was relaxed beforehand in r²SCAN+rVV10 in VASP. The learned potential PET-MAD ranked its faces and endings, and with D3 chose the arrangement, and but for magnetic metals and some other magnets set the film's thinning and inner displacements and each slab's far face, which DFT holds as they are. r²SCAN+rVV10 in our DFT code (PAW, 480 eV, dipole correction) relaxed up to 6 Å on each side of the interface, and the same atoms of each slab alone, for up to three pairs of endings. The values are those of the pair with the highest work of separation less the cost of its two cuts, which is the potential's less what the bare slabs gain in DFT. Band edges are those of the unstrained bulk crystals in HSE06, plus any spin–orbit shift from r²SCAN in VASP, lined up by the atoms' potentials in each slab's middle, and followed to the interface along any field there.", "check_against_measurements": {"summary": "The valence offsets were compared with published measurements on 103 pairs, whatever face was measured, and the conduction offsets on 40, many of them derived from measured gaps. They were 0.91 and 0.93 eV off (root mean square). Half of the valence offsets were within 0.38 eV, but 19 missed by over 1 eV, and the worst by 3.9 eV. Sorted afterwards, those with a face that is said to be made neutral by a partly filled plane, or with a warning of a field, did no better than predicting no change, and those with a gap of over 6 eV were about 1.2 eV off. The work and the dipole are unchecked. About a fifth of the library was added after this comparison: most of its magnets, ordered alloys and semimetals, every crystal of over 24 atoms, and those with Pr, Nd or a noble gas.", "properties": {"valence offset": {"bar": "missed, with a mean error in a change of 0.92 eV, against a bar of 0.35 and 1.76 for predicting no change", "least_change_taken_as_resolved": "0.95 eV"}, "conduction offset": {"bar": "missed, with a mean error in a change of 0.70 eV, against a bar of 0.35 and 1.42 for predicting no change", "least_change_taken_as_resolved": "0.95 eV"}}}, "warnings": ["Spin–orbit coupling may close or invert HgCdTe₂'s gap, which these edges don't allow for, so they may be out by a few tenths of an eV.", "Under this face, HgCdTe₂'s ordered cell has planes with unlike shares of Hg and Cd, where a random alloy's are alike. So its bare levels and the values belong to this ordering and ending, and needn't be the alloy's.", "HgCdTe₂ is a small ordered cell, which stands for a crystal whose mixed atoms are usually disordered. Its gap and band edges may differ from a random one's by a few tenths of an eV.", "Only those faces of Ta₃I₇ that have small cells were tried, so it may have one of lower energy.", "Nothing tests how far the two crystals would react in time, or whether this interface could be grown. Other faces, endings or oxygen contents can give very different values."], "caution": "Some of these results are doubtful; see the notes after them.", "substrate": {"formula": "HgCdTe2", "space_group": "P-4m2", "lattice_lengths_A": [4.609, 4.609, 6.555], "face": "(001)", "cells_in_the_ending": 2, "outer_planes_before_relaxing": "Hg, Te₂ at 1.6 Å", "on_the_relaxed_bare_face": "each element's outermost atom lies at a depth of 0.0 Å for Hg, 0.1 Å for Te and 1.8 Å for Cd", "hse06_gap_eV": 0.43, "r2scan_rvv10_gap_without_spin_orbit_coupling_eV": 0.29, "spin_orbit_coupling_included": true, "bare_ionisation_energy_eV": 5.08, "bare_electron_affinity_eV": 4.64}, "film": {"formula": "Ta3I7", "space_group": "Cmce", "lattice_lengths_A": [15.132, 14.595, 12.597], "face": "(001)", "cells_in_the_ending": 1, "outer_planes_before_relaxing": "I₂, I₂ at 0.3 Å, Ta₂ at 2.0 Å, Ta at 2.4 Å (the cut goes through a plane of I₅, and leaves it partly filled, with I₂)", "on_the_relaxed_bare_face": "each element's outermost atom lies at a depth of 0.0 Å for I and 2.0 Å for Ta", "note": "The lattice lengths are the unstrained crystal's, and the bare levels the strained film's.", "hse06_gap_eV": 1.24, "r2scan_rvv10_gap_without_spin_orbit_coupling_eV": 0.93, "spin_orbit_coupling_included": true, "bare_ionisation_energy_eV": 5.56, "bare_electron_affinity_eV": 4.32}, "fit": "2 cells of Ta₃I₇(001) on 10 of HgCdTe₂(001), with [100] along [1-30], in 212.4 Å² and 320 atoms; the film is strained by −0.1% and −3.7% in the plane and +1.6% along its normal", "values": {"valence_offset_eV": -0.79, "conduction_offset_eV": 0.02, "work_of_separation_J_per_m2": 0.18, "shortest_distance_across_A": 3.29, "interface_dipole_eV": -0.3, "alignment": "between types I and II, as the two conduction edges are nearly level"}, "standard_errors": {}, "definitions": {"valence_offset_eV": "The film's valence edge less the substrate's.", "conduction_offset_eV": "The film's conduction edge less the substrate's.", "work_of_separation_J_per_m2": "The energy to part the interface into two relaxed slabs, with the film still strained.", "shortest_distance_across_A": "The shortest distance between an atom of the substrate and one of the film.", "interface_dipole_eV": "How far joining raises the film's levels against the substrate's, from where a common vacuum level puts them."}, "search": ["the learned potential PET-MAD, with D3's dispersion, relaxed 32 placings, and has a work of separation of 0.17 J/m² for this one", "HgCdTe₂(001) is made neutral by a partly filled outer plane, and ends, before relaxing and in 2 cells of its face, in Hg, Te₂ at 1.6 Å", "Ta₃I₇ ends, before relaxing and in one cell of its face, in I₂, I₂ at 0.3 Å, Ta₂ at 2.0 Å, Ta at 2.4 Å (the cut goes through a plane of I₅, and leaves it partly filled, with I₂)", "HgCdTe₂'s indices are on its ordered cell's axes, and its (001) is the (100) face of its parent zincblende"], "other_endings": [], "bonding": "shortest distance across 3.29 Å (I–Hg, the film's atom first); contacts within 1.17 times their covalent radii and 0.7 Å of both atoms' shortest: none", "structure": {"cell_A": [[-4.609, 13.827, 0.0], [-13.827, -4.609, 0.0], [0.0, 0.0, 67.2]], "symbols": "Hg Te Te Cd Cd Te Te Hg Hg Te Te Cd Cd Te Te Hg Hg Te Te Cd Cd Te Te Hg Hg Te Te Cd Cd Te Te Hg Hg Te Te Cd Cd Te Te Hg Hg Te Te Cd Cd Te Te Hg Hg Te Te Cd Cd Te Te Hg Hg Te Te Cd Cd Te Te Hg Hg Te Te Cd Cd Te Te Hg Hg Te Te Cd Cd Te Te Hg Hg Te Te Cd Cd Te Te Hg Hg Te Te Cd Cd Te Te Hg Hg Te Te Cd Cd Te Te Hg Hg Te Te Cd Cd Te Te Hg Hg Te Te Cd Cd Te Te Hg Hg Te Te Cd Cd Te Te Hg Hg Te Te Cd Cd Te Te Hg Hg Te Te Cd Cd Te Te Hg Hg Te Te Cd Cd Te Te Hg Hg Te Te Cd Cd Te Te Hg I I I I Ta Ta Ta I I I I I I Ta Ta Ta I I I I I I I I Ta Ta Ta I I I I I I Ta Ta Ta I I I I I I I I Ta Ta Ta I I I I I I Ta Ta Ta I I I I I I I I Ta Ta Ta I I I I I I Ta Ta Ta I I I I I I I I Ta Ta Ta I I I I I I Ta Ta Ta I I I I I I I I Ta Ta Ta I I I I I I Ta Ta Ta I I I I I I I I Ta Ta Ta I I I I I I Ta Ta Ta I I I I I I I I Ta Ta Ta I I I I I I Ta Ta Ta I I I I", "substrate_atoms": 160, "positions_from_the_learned_potential_A": [[-9.22, 0.0, 7.62], [-9.22, 6.58, 7.73], [-9.22, 2.63, 7.74], [-6.91, 2.3, 9.43], [-6.92, 6.9, 9.43], [-6.9, 4.6, 11.07], [-11.53, 4.6, 11.07], [-9.22, -0.0, 12.71], [-9.22, 4.61, 12.71], [-9.22, 6.91, 14.36], [-9.22, 2.3, 14.36], [-6.91, 2.3, 15.99], [-6.91, 6.91, 15.99], [-6.91, 4.61, 17.62], [-11.52, 4.61, 17.62], [-9.22, -0.0, 19.27], [-9.22, 4.61, 19.27], [-9.22, 6.91, 20.91], [-9.22, 2.3, 20.91], [-6.91, 2.3, 22.55], [-6.91, 6.91, 22.55], [-6.91, 4.61, 24.18], [-11.52, 4.61, 24.18], [-9.22, -0.0, 25.82], [-9.22, 4.61, 25.82], [-9.21, 6.89, 27.47], [-9.23, 2.31, 27.46], [-6.94, 2.29, 29.11], [-6.92, 6.91, 29.16], [-6.6, 4.57, 30.81], [-11.87, 4.61, 30.8], [-9.24, 4.6, 30.94], [-13.83, 4.61, 7.62], [-9.22, -2.63, 7.73], [-13.83, 7.24, 7.74], [-11.52, 6.91, 9.43], [-11.52, 11.51, 9.43], [-11.51, 9.21, 11.07], [-16.14, 9.21, 11.07], [-13.83, 4.61, 12.71], [-13.83, 9.22, 12.71], [-9.22, -2.3, 14.36], [-13.83, 6.91, 14.36], [-11.52, 6.91, 15.99], [-6.91, -2.3, 15.99], [-11.52, 9.22, 17.62], [-16.13, 9.22, 17.62], [-13.83, 4.61, 19.27], [-13.83, 9.22, 19.27], [-9.22, -2.3, 20.91], [-13.83, 6.91, 20.91], [-11.52, 6.91, 22.55], [-6.91, -2.3, 22.55], [-11.52, 9.22, 24.18], [-16.13, 9.22, 24.18], [-13.83, 4.61, 25.82], [-13.83, 9.22, 25.82], [-9.26, -2.3, 27.44], [-13.89, 6.91, 27.45], [-11.57, 6.88, 29.04], [-6.91, -2.24, 29.0], [-11.19, 9.24, 30.55], [-16.45, 9.22, 30.81], [-13.8, 9.44, 31.05], [-13.83, -4.61, 7.62], [-13.82, 1.98, 7.73], [-13.83, -1.98, 7.74], [-11.52, -2.31, 9.43], [-11.52, 2.3, 9.43], [-11.51, -0.01, 11.07], [-2.32, 4.6, 11.07], [0.0, 0.0, 12.71], [-13.83, 0.0, 12.71], [-13.83, 2.3, 14.36], [-13.83, -2.3, 14.36], [-11.52, -2.3, 15.99], [-11.52, 2.3, 15.99], [-11.52, 0.0, 17.62], [-2.3, 4.61, 17.62], [0.0, 0.0, 19.27], [-13.83, 0.0, 19.27], [-13.83, 2.3, 20.91], [-13.83, -2.3, 20.91], [-11.52, -2.3, 22.55], [-11.52, 2.3, 22.55], [-11.52, 0.0, 24.18], [-2.3, 4.61, 24.18], [0.0, 0.0, 25.82], [-13.83, 0.0, 25.82], [-13.78, 2.3, 27.44], [-13.8, -2.3, 27.45], [-11.53, -2.31, 29.15], [-11.51, 2.27, 29.15], [-11.24, -0.02, 30.86], [-2.67, 4.64, 30.5], [-13.89, -0.03, 30.9], [-4.61, 4.61, 7.62], [-4.61, 11.19, 7.73], [-4.61, 7.24, 7.74], [-16.13, 2.3, 9.43], [-16.13, 6.9, 9.43], [-16.12, 4.6, 11.07], [-6.93, 9.21, 11.07], [-4.61, 4.61, 12.71], [-4.61, 9.22, 12.71], [-4.61, 11.52, 14.36], [-4.61, 6.91, 14.36], [-2.3, 6.91, 15.99], [-16.13, 6.91, 15.99], [-16.13, 4.61, 17.62], [-6.91, 9.22, 17.62], [-4.61, 4.61, 19.27], [-4.61, 9.22, 19.27], [-4.61, 11.52, 20.91], [-4.61, 6.91, 20.91], [-2.3, 6.91, 22.55], [-16.13, 6.91, 22.55], [-16.13, 4.61, 24.18], [-6.91, 9.22, 24.18], [-4.61, 4.61, 25.82], [-4.61, 9.22, 25.82], [-4.6, 11.51, 27.48], [-4.64, 6.94, 27.45], [-16.11, 2.42, 29.0], [-16.15, 6.9, 29.18], [-15.77, 4.58, 30.84], [-7.2, 9.18, 30.89], [-4.57, 9.02, 31.2], [-9.22, 9.22, 7.62], [-4.61, 1.98, 7.73], [-9.22, 11.85, 7.74], [-6.91, 11.51, 9.43], [-2.31, 2.3, 9.43], [-2.29, -0.01, 11.07], [-6.93, -0.01, 11.07], [-9.22, 9.22, 12.71], [-4.61, 0.0, 12.71], [-4.61, 2.3, 14.36], [-9.22, 11.52, 14.36], [-6.91, 11.52, 15.99], [-2.3, 2.3, 15.99], [-2.3, 0.0, 17.62], [-6.91, 0.0, 17.62], [-9.22, 9.22, 19.27], [-4.61, 0.0, 19.27], [-4.61, 2.3, 20.91], [-9.22, 11.52, 20.91], [-6.91, 11.52, 22.55], [-2.3, 2.3, 22.55], [-2.3, 0.0, 24.18], [-6.91, 0.0, 24.18], [-9.22, 9.22, 25.82], [-4.61, 0.0, 25.82], [-4.64, 2.28, 27.45], [-9.16, 11.54, 27.46], [-6.87, 11.45, 29.17], [-2.3, 2.23, 29.03], [-1.99, -0.01, 30.82], [-7.26, -0.02, 30.8], [-4.62, -0.03, 30.95], [-5.92, 9.91, 59.58], [-11.65, 4.27, 59.36], [-6.77, 0.0, 59.23], [-7.89, 3.66, 59.21], [-9.96, 2.66, 57.56], [-8.95, -0.2, 57.48], [-16.45, 6.51, 57.13], [-7.85, 11.3, 56.4], [-6.66, 7.79, 56.5], [-9.91, 5.11, 56.18], [-7.52, -2.31, 56.27], [-14.17, 5.32, 56.0], [-15.3, 8.8, 55.96], [-5.56, 10.15, 55.29], [-7.47, 0.18, 54.87], [-8.44, 3.12, 54.87], [-9.13, 8.91, 53.14], [-10.63, 2.71, 53.17], [-9.5, -0.78, 53.17], [-5.59, -1.42, 53.03], [-7.9, 5.5, 52.98], [-12.94, 9.62, 52.83], [-11.81, 6.13, 52.82], [-16.05, 6.6, 52.85], [-9.79, 7.08, 51.12], [-10.74, 10.04, 51.14], [-12.46, 7.85, 50.71], [-7.29, 7.63, 49.96], [-8.41, 11.1, 49.99], [-9.84, 4.62, 49.78], [-7.62, -1.8, 49.82], [-14.78, 9.02, 49.63], [-13.66, 5.54, 49.61], [-9.61, 8.8, 48.88], [-12.28, 9.57, 48.48], [-11.33, 6.61, 48.46], [-6.02, 10.04, 46.74], [-9.14, 7.03, 46.77], [-10.26, 10.51, 46.77], [-11.87, 4.23, 46.58], [-9.56, -2.68, 46.62], [-6.83, 0.11, 46.43], [-7.96, 3.6, 46.43], [-12.93, 7.73, 46.46], [-9.97, 2.65, 44.72], [-9.02, -0.31, 44.74], [-16.53, 6.5, 44.32], [-7.87, 11.33, 43.56], [-6.74, 7.85, 43.58], [-9.92, 5.11, 43.39], [-7.53, -2.29, 43.42], [-14.2, 5.32, 43.24], [-15.32, 8.8, 43.22], [-5.55, 10.15, 42.48], [-7.48, 0.17, 42.08], [-8.43, 3.13, 42.07], [-9.13, 8.91, 40.35], [-10.63, 2.71, 40.37], [-9.5, -0.78, 40.37], [-5.59, -1.42, 40.23], [-7.9, 5.5, 40.18], [-12.94, 9.62, 40.03], [-11.81, 6.13, 40.03], [-16.05, 6.6, 40.05], [-9.77, 7.08, 38.34], [-10.75, 10.03, 38.33], [-12.47, 7.84, 37.92], [-7.26, 7.62, 37.18], [-8.4, 11.1, 37.23], [-9.81, 4.59, 36.94], [-7.62, -1.82, 37.0], [-14.77, 8.98, 36.78], [-13.57, 5.46, 36.75], [-9.55, 8.8, 36.09], [-12.26, 9.54, 35.64], [-11.25, 6.68, 35.76], [-9.1, 6.9, 33.96], [-10.2, 10.56, 34.01], [-9.32, -2.64, 33.76], [-12.92, 7.51, 33.71], [-10.53, 0.7, 59.58], [-2.43, -0.34, 59.36], [-15.99, 4.61, 59.23], [-17.11, 8.26, 59.21], [-5.35, 11.88, 57.56], [-4.34, 9.02, 57.48], [-7.23, 1.9, 57.13], [-12.46, 2.08, 56.4], [-11.27, -1.42, 56.5], [-0.69, 0.5, 56.18], [-2.91, 6.91, 56.27], [-4.96, 0.72, 56.0], [-6.09, 4.19, 55.96], [-10.17, 0.93, 55.29], [-16.69, 4.79, 54.87], [-17.66, 7.73, 54.87], [-13.74, -0.31, 53.14], [-6.02, 11.93, 53.17], [-4.89, 8.44, 53.17], [-14.81, 3.19, 53.03], [-12.5, -3.72, 52.98], [-3.72, 5.01, 52.83], [-2.6, 1.52, 52.82], [-6.83, 2.0, 52.85], [-14.4, -2.14, 51.12], [-15.35, 0.82, 51.14], [-3.24, 3.24, 50.71], [-11.9, -1.59, 49.96], [-13.02, 1.89, 49.99], [-0.62, 0.01, 49.78], [-3.01, 7.42, 49.82], [-5.56, 4.41, 49.63], [-4.44, 0.93, 49.61], [-14.22, -0.42, 48.88], [-3.06, 4.96, 48.48], [-2.11, 2.0, 48.46], [-10.63, 0.82, 46.74], [-13.75, -2.19, 46.77], [-14.87, 1.29, 46.77], [-2.65, -0.38, 46.58], [-4.95, 6.54, 46.62], [-16.05, 4.72, 46.43], [-17.17, 8.21, 46.43], [-3.71, 3.12, 46.46], [-5.37, 11.87, 44.72], [-4.42, 8.91, 44.74], [-7.31, 1.89, 44.32], [-12.48, 2.11, 43.56], [-11.35, -1.37, 43.58], [-0.71, 0.5, 43.39], [-2.92, 6.92, 43.42], [-4.99, 0.71, 43.24], [-6.11, 4.19, 43.22], [-10.15, 0.93, 42.48], [-16.7, 4.77, 42.08], [-17.65, 7.73, 42.07], [-13.74, -0.31, 40.35], [-6.02, 11.93, 40.37], [-4.89, 8.44, 40.37], [-14.81, 3.19, 40.23], [-12.5, -3.72, 40.18], [-3.72, 5.01, 40.03], [-2.6, 1.52, 40.03], [-6.83, 2.0, 40.05], [-14.39, -2.12, 38.33], [-15.35, 0.83, 38.34], [-3.25, 3.25, 37.9], [-11.88, -1.6, 37.17], [-12.98, 1.88, 37.26], [-0.62, 0.01, 36.9], [-2.99, 7.43, 37.04], [-5.54, 4.42, 36.78], [-4.37, 0.89, 36.71], [-14.16, -0.39, 36.08], [-3.04, 4.99, 35.64], [-2.05, 2.13, 35.72], [-13.72, -2.26, 33.93], [-14.79, 1.43, 34.03], [-4.72, 6.71, 33.82], [-3.71, 3.02, 33.68]], "relaxed_positions_A": [[-9.22, 0.0, 7.62], [-9.22, 6.58, 7.73], [-9.22, 2.63, 7.74], [-6.91, 2.3, 9.43], [-6.92, 6.9, 9.43], [-6.9, 4.6, 11.07], [-11.53, 4.6, 11.07], [-9.22, 0.0, 12.71], [-9.22, 4.61, 12.71], [-9.22, 6.91, 14.36], [-9.22, 2.3, 14.36], [-6.91, 2.3, 15.99], [-6.91, 6.91, 15.99], [-6.91, 4.61, 17.62], [-11.52, 4.61, 17.62], [-9.22, 0.0, 19.27], [-9.22, 4.61, 19.27], [-9.22, 6.91, 20.91], [-9.22, 2.3, 20.91], [-6.91, 2.3, 22.55], [-6.91, 6.91, 22.55], [-6.91, 4.61, 24.18], [-11.52, 4.61, 24.18], [-9.22, 0.0, 25.82], [-9.22, 4.61, 25.82], [-9.2, 6.89, 27.47], [-9.23, 2.31, 27.47], [-6.93, 2.29, 29.12], [-6.92, 6.91, 29.17], [-6.6, 4.58, 30.83], [-11.87, 4.61, 30.81], [-9.23, 4.6, 30.93], [-13.83, 4.61, 7.62], [-9.22, -2.63, 7.73], [-13.83, 7.24, 7.74], [-11.52, 6.91, 9.43], [-11.52, 11.51, 9.43], [-11.51, 9.21, 11.07], [-16.14, 9.21, 11.07], [-13.83, 4.61, 12.71], [-13.83, 9.22, 12.71], [-9.22, -2.3, 14.36], [-13.83, 6.91, 14.36], [-11.52, 6.91, 15.99], [-6.91, -2.3, 15.99], [-11.52, 9.22, 17.62], [-16.13, 9.22, 17.62], [-13.83, 4.61, 19.27], [-13.83, 9.22, 19.27], [-9.22, -2.3, 20.91], [-13.83, 6.91, 20.91], [-11.52, 6.91, 22.55], [-6.91, -2.3, 22.55], [-11.52, 9.22, 24.18], [-16.13, 9.22, 24.18], [-13.83, 4.61, 25.82], [-13.83, 9.22, 25.82], [-9.26, -2.31, 27.45], [-13.89, 6.92, 27.45], [-11.57, 6.87, 29.03], [-6.91, -2.22, 28.99], [-11.19, 9.25, 30.53], [-16.45, 9.22, 30.83], [-13.8, 9.45, 30.99], [-13.83, -4.61, 7.62], [-13.82, 1.98, 7.73], [-13.83, -1.98, 7.74], [-11.52, -2.31, 9.43], [-11.52, 2.3, 9.43], [-11.51, -0.01, 11.07], [-2.32, 4.6, 11.07], [0.0, 0.0, 12.71], [-13.83, 0.0, 12.71], [-13.83, 2.3, 14.36], [-13.83, -2.3, 14.36], [-11.52, -2.3, 15.99], [-11.52, 2.3, 15.99], [-11.52, 0.0, 17.62], [-2.3, 4.61, 17.62], [0.0, 0.0, 19.27], [-13.83, 0.0, 19.27], [-13.83, 2.3, 20.91], [-13.83, -2.3, 20.91], [-11.52, -2.3, 22.55], [-11.52, 2.3, 22.55], [-11.52, 0.0, 24.18], [-2.3, 4.61, 24.18], [0.0, 0.0, 25.82], [-13.83, 0.0, 25.82], [-13.78, 2.3, 27.44], [-13.79, -2.3, 27.45], [-11.53, -2.31, 29.16], [-11.51, 2.27, 29.15], [-11.24, -0.01, 30.88], [-2.67, 4.65, 30.48], [-13.89, -0.03, 30.86], [-4.61, 4.61, 7.62], [-4.61, 11.19, 7.73], [-4.61, 7.24, 7.74], [-16.13, 2.3, 9.43], [-16.13, 6.9, 9.43], [-16.12, 4.6, 11.07], [-6.93, 9.21, 11.07], [-4.61, 4.61, 12.71], [-4.61, 9.22, 12.71], [-4.61, 11.52, 14.36], [-4.61, 6.91, 14.36], [-2.3, 6.91, 15.99], [-16.13, 6.91, 15.99], [-16.13, 4.61, 17.62], [-6.91, 9.22, 17.62], [-4.61, 4.61, 19.27], [-4.61, 9.22, 19.27], [-4.61, 11.52, 20.91], [-4.61, 6.91, 20.91], [-2.3, 6.91, 22.55], [-16.13, 6.91, 22.55], [-16.13, 4.61, 24.18], [-6.91, 9.22, 24.18], [-4.61, 4.61, 25.82], [-4.61, 9.22, 25.82], [-4.6, 11.5, 27.48], [-4.65, 6.94, 27.46], [-16.11, 2.44, 28.99], [-16.15, 6.91, 29.17], [-15.77, 4.59, 30.84], [-7.21, 9.19, 30.9], [-4.57, 9.05, 31.17], [-9.22, 9.22, 7.62], [-4.61, 1.98, 7.73], [-9.22, 11.85, 7.74], [-6.91, 11.51, 9.43], [-2.31, 2.3, 9.43], [-2.29, -0.01, 11.07], [-6.93, -0.01, 11.07], [-9.22, 9.22, 12.71], [-4.61, 0.0, 12.71], [-4.61, 2.3, 14.36], [-9.22, 11.52, 14.36], [-6.91, 11.52, 15.99], [-2.3, 2.3, 15.99], [-2.3, 0.0, 17.62], [-6.91, 0.0, 17.62], [-9.22, 9.22, 19.27], [-4.61, 0.0, 19.27], [-4.61, 2.3, 20.91], [-9.22, 11.52, 20.91], [-6.91, 11.52, 22.55], [-2.3, 2.3, 22.55], [-2.3, 0.0, 24.18], [-6.91, 0.0, 24.18], [-9.22, 9.22, 25.82], [-4.61, 0.0, 25.82], [-4.65, 2.28, 27.45], [-9.15, 11.54, 27.46], [-6.87, 11.46, 29.17], [-2.3, 2.23, 29.02], [-1.99, -0.0, 30.83], [-7.25, -0.02, 30.81], [-4.62, -0.01, 30.95], [-5.94, 9.92, 59.58], [-11.66, 4.27, 59.37], [-6.79, 0.01, 59.23], [-7.91, 3.66, 59.22], [-9.98, 2.66, 57.57], [-8.97, -0.2, 57.48], [-16.47, 6.51, 57.13], [-7.87, 11.3, 56.41], [-6.67, 7.8, 56.51], [-9.93, 5.11, 56.18], [-7.54, -2.31, 56.28], [-14.19, 5.33, 56.01], [-15.32, 8.8, 55.97], [-5.58, 10.15, 55.3], [-7.49, 0.18, 54.87], [-8.46, 3.12, 54.87], [-9.15, 8.91, 53.15], [-10.64, 2.71, 53.17], [-9.52, -0.78, 53.17], [-5.61, -1.42, 53.03], [-7.91, 5.5, 52.98], [-12.96, 9.63, 52.83], [-11.83, 6.13, 52.83], [-16.07, 6.61, 52.85], [-9.81, 7.08, 51.12], [-10.75, 10.04, 51.14], [-12.48, 7.85, 50.72], [-7.31, 7.63, 49.96], [-8.43, 11.11, 49.99], [-9.86, 4.62, 49.79], [-7.63, -1.8, 49.82], [-14.8, 9.02, 49.64], [-13.67, 5.54, 49.62], [-9.63, 8.8, 48.89], [-12.29, 9.57, 48.48], [-11.35, 6.61, 48.47], [-6.04, 10.04, 46.75], [-9.15, 7.03, 46.77], [-10.28, 10.51, 46.78], [-11.88, 4.24, 46.59], [-9.58, -2.67, 46.63], [-6.85, 0.12, 46.44], [-7.97, 3.6, 46.43], [-12.95, 7.74, 46.46], [-9.99, 2.65, 44.73], [-9.04, -0.31, 44.74], [-16.54, 6.5, 44.33], [-7.88, 11.33, 43.57], [-6.76, 7.85, 43.59], [-9.94, 5.12, 43.39], [-7.55, -2.29, 43.42], [-14.22, 5.32, 43.25], [-15.34, 8.8, 43.22], [-5.56, 10.15, 42.49], [-7.5, 0.17, 42.08], [-8.45, 3.13, 42.07], [-9.15, 8.91, 40.35], [-10.64, 2.71, 40.38], [-9.52, -0.78, 40.38], [-5.61, -1.42, 40.24], [-7.91, 5.5, 40.18], [-12.96, 9.63, 40.03], [-11.83, 6.13, 40.03], [-16.07, 6.61, 40.06], [-9.8, 7.1, 38.33], [-10.76, 10.02, 38.33], [-12.51, 7.84, 37.94], [-7.26, 7.62, 37.19], [-8.39, 11.11, 37.24], [-9.81, 4.59, 36.94], [-7.61, -1.83, 37.0], [-14.77, 8.98, 36.78], [-13.58, 5.49, 36.76], [-9.51, 8.82, 36.08], [-12.24, 9.53, 35.65], [-11.24, 6.69, 35.77], [-9.09, 6.91, 33.98], [-10.19, 10.56, 34.0], [-9.3, -2.67, 33.8], [-12.88, 7.52, 33.71], [-10.55, 0.7, 59.58], [-2.45, -0.34, 59.37], [-16.0, 4.62, 59.23], [-17.13, 8.27, 59.22], [-5.37, 11.88, 57.57], [-4.36, 9.02, 57.48], [-7.25, 1.9, 57.13], [-12.48, 2.08, 56.41], [-11.28, -1.42, 56.51], [-0.71, 0.5, 56.18], [-2.93, 6.91, 56.28], [-4.97, 0.72, 56.01], [-6.1, 4.19, 55.97], [-10.19, 0.94, 55.3], [-16.71, 4.79, 54.87], [-17.67, 7.73, 54.87], [-13.76, -0.31, 53.15], [-6.04, 11.93, 53.17], [-4.91, 8.44, 53.17], [-14.83, 3.19, 53.03], [-12.52, -3.72, 52.98], [-3.74, 5.02, 52.83], [-2.61, 1.52, 52.83], [-6.85, 2.0, 52.85], [-14.42, -2.14, 51.12], [-15.36, 0.82, 51.14], [-3.26, 3.24, 50.72], [-11.91, -1.59, 49.96], [-13.04, 1.89, 49.99], [-0.64, 0.01, 49.79], [-3.02, 7.42, 49.82], [-5.58, 4.41, 49.64], [-4.46, 0.93, 49.62], [-14.23, -0.41, 48.89], [-3.08, 4.96, 48.48], [-2.13, 2.0, 48.47], [-10.65, 0.82, 46.75], [-13.76, -2.19, 46.77], [-14.89, 1.3, 46.78], [-2.67, -0.37, 46.59], [-4.97, 6.54, 46.63], [-16.07, 4.72, 46.44], [-17.19, 8.21, 46.43], [-3.73, 3.13, 46.46], [-5.38, 11.87, 44.73], [-4.43, 8.91, 44.74], [-7.33, 1.89, 44.33], [-12.49, 2.11, 43.57], [-11.37, -1.37, 43.59], [-0.72, 0.51, 43.39], [-2.94, 6.93, 43.42], [-5.0, 0.71, 43.25], [-6.12, 4.19, 43.22], [-10.17, 0.94, 42.49], [-16.72, 4.78, 42.08], [-17.67, 7.74, 42.07], [-13.76, -0.31, 40.35], [-6.04, 11.93, 40.38], [-4.91, 8.44, 40.38], [-14.83, 3.19, 40.24], [-12.52, -3.72, 40.18], [-3.74, 5.02, 40.03], [-2.61, 1.52, 40.03], [-6.85, 2.0, 40.06], [-14.42, -2.1, 38.31], [-15.36, 0.81, 38.34], [-3.3, 3.24, 37.93], [-11.88, -1.61, 37.18], [-12.98, 1.89, 37.26], [-0.62, 0.01, 36.9], [-2.99, 7.42, 37.04], [-5.55, 4.41, 36.78], [-4.37, 0.91, 36.72], [-14.13, -0.37, 36.08], [-3.02, 4.97, 35.66], [-2.04, 2.13, 35.73], [-13.71, -2.25, 33.95], [-14.8, 1.43, 34.03], [-4.71, 6.67, 33.85], [-3.66, 3.02, 33.68]], "largest_force_eV_per_A": 0.042}, "notes_on_the_results": {"warnings": ["HgCdTe₂'s bare levels, and so the dipole, are those of its partly filled plane, and may be far from a real surface's. So may the line-up, where the crystals hardly bond.", "Ta₃I₇'s bare levels, and so the dipole, are those of its partly filled plane, and may be far from a real surface's. So may the line-up, where the crystals hardly bond.", "The joined cell has rearranged, moving an atom of Hg in HgCdTe₂ by 1.5 Å, and another search could end elsewhere.", "Alone, the slab of HgCdTe₂ has rearranged, moving an atom of Hg by 1.5 Å, much as in the joined cell. Its bare levels are that slab's, and the work is measured against it."]}, "run_times": ["structure search with the learned potential PET-MAD and D3 (320 atoms): 634 s on 16 vCPUs (AMD EPYC).", "r²SCAN+rVV10 potentials and edges of a bulk crystal in our DFT code, 2 runs (4 to 40 atoms): 4 to 30 s each on 16 vCPUs (AMD EPYC, Intel Xeon).", "HSE06 band edges of a bulk crystal in our DFT code (4 atoms): 8 s on 16 vCPUs (AMD EPYC).", "HSE06 band edges of a bulk crystal in our DFT code (40 atoms): 36 s on 60 vCPUs (AMD EPYC).", "r²SCAN+rVV10 relaxation of a slab in our DFT code, 2 runs (160 to 320 atoms): 196 to 1,454 s each on 60 vCPUs (AMD EPYC, Intel Xeon).", "r²SCAN+rVV10 single point of a slab in our DFT code (320 atoms): 863 s on 60 vCPUs (Intel Xeon).", "r²SCAN+rVV10 single point of a slab in our DFT code, 2 runs (160 atoms): 364 to 402 s each on 16 vCPUs (Intel Xeon).", "r²SCAN+rVV10 relaxation of a slab in our DFT code (160 atoms): 1,058 s on 16 vCPUs (AMD EPYC).", "r²SCAN+rVV10 relaxation of a slab in our DFT code, with no result as it stopped with an error, 2 runs: 160 to 179 s each on 16 vCPUs (AMD EPYC)."]}